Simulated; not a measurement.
{"formula": "La3AuGeSe7", "space_group": "P6_3", "property": "lattice thermal conductivity", "of": {"temperature_K": 300}, "method": {"name": "the phonons' Boltzmann equation with three-phonon, four-phonon and isotope scattering, and wave-like tunnelling between branches, on forces from r²SCAN+rVV10", "program": "The DFT code, phono3py 4.13 and FourPhonon 1.3, with our own scripts for the force constants", "known_error": "In our test of r²SCAN near 300 K on 44 crystals that are bonded in three dimensions, it lay typically 13% above single crystals' measured values and 50% above polycrystals', and one in ten was off by a factor of 2."}, "notes": ["The crystal is taken as perfectly ordered, and any mixing of its elements on one kind of site, as in a solid solution, would usually lower the conductivity, and greatly if their masses differ widely.", "The conductivity is a mean over directions, for the perfect lattice as it is at 0 K, whether or not that survives to this temperature.", "The force constants were fitted to the forces in 58 randomly displaced supercells, with Born charges found by perturbation theory with r²SCAN.", "The strongest bonds set the cubic forces' share, which says little of a loosely held atom.", "The carriers' medians are weighted by the heat that each mode carries, and that of the free path needn't be the product of the other two. These medians follow whichever modes still carry the heat, so more scattering can raise them.", "Branches are counted from the lowest at each wavevector.", "The phonons' mesh has 275 wavevectors, and a listed mode's share of the heat is that of all its equivalent wavevectors together. The modes nearest Γ also stand for the longer waves that the mesh misses, so their shares, and those of the lowest frequencies, depend on the mesh.", "Tunnelling between branches is in the conductivity, and is left out of the shares of the heat and of the medians.", "An element's sites are numbered in the order in which the structure lists them.", "Wavevectors q are in the reciprocal axes of the conventional cell.", "The values leave out spin–orbit coupling.", "The remaining notes are on the crystal's structure and ground state.", "The gap in r²SCAN+rVV10 is typically 20 to 30% too narrow, by our tests."], "structure": {"cell": {"a": 10.788, "c": 6.163}, "sites": [["La", "6c", 0.1288, 0.3564, 0], ["Au", "2a", 0, 0, 0.0261], ["Ge", "2b", "1/3", "2/3", 0.4133], ["Se", "2b", "1/3", "2/3", 0.7911], ["Se", "6c", 0.0967, 0.2679, 0.5142], ["Se", "6c", 0.1025, 0.5812, 0.2606]], "relaxed_in": "r²SCAN+rVV10", "starting_structure": "a guess, made by putting other elements into another crystal's structure, and relaxing or resizing it with learned potentials"}, "values": {"conductivity_W_per_m_K": 1.5, "conductivity_by_axis_W_per_m_K": {"a": 1.3, "b": 1.3, "c": 1.9}, "isotopically_pure_conductivity_W_per_m_K": 1.5, "conductivity_in_100_nm_grains_W_per_m_K": 1.0, "conductivity_by_axis_within_one_100_nm_grain_W_per_m_K": {"a": 0.85, "b": 0.85, "c": 1.4}, "frequency_below_which_heat_is_carried_in_100_nm_grains_cm-1": {"50%": 34, "90%": 92}, "percent_of_heat_by_the_lowest_three_branches_in_100_nm_grains": 65, "lattice_thermal_diffusivity_mm2_per_s": 0.98, "isochoric_heat_capacity_MJ_per_m3_K": 1.54, "heat_carriers": {"median_free_path_nm": 37, "median_speed_km_per_s": 1.9, "median_lifetime_ps": 20, "percent_of_heat_capacity_that_carries_half_the_heat": 0.48}, "frequency_below_which_heat_is_carried_cm-1": {"50%": 30, "90%": 77}, "percent_of_heat_by_frequency_cm-1": {"0 to 20": 28, "20 to 30": 21, "30 to 40": 20, "40 to 50": 10, "50 to 60": 4, "60 to 70": 4, "70 to 80": 3, "80 to 90": 2, "90 to 100": 2, "over 100": 5}, "percent_of_heat_by_branch": {"1": 25, "2": 28, "3": 23, "4": 3, "5": 3, "6": 1, "7 to 72": 17}, "modes_that_carry_the_most_heat": [{"branch": 3, "at": "q = (1/5, 0, 1/11)", "equivalent_wavevectors": 12, "frequency_cm-1": 32, "speed_km_per_s": 3.2, "lifetime_ps": 24, "percent_of_heat": 8.3}, {"branch": 3, "at": "q = (1/5, 0, 0)", "equivalent_wavevectors": 6, "frequency_cm-1": 27, "speed_km_per_s": 3.5, "lifetime_ps": 28, "percent_of_heat": 7.4}, {"branch": 1, "at": "q = (1/5, 0, 0)", "equivalent_wavevectors": 6, "frequency_cm-1": 15, "speed_km_per_s": 2.1, "lifetime_ps": 64, "percent_of_heat": 6.0}, {"branch": 2, "at": "q = (1/5, 0, 1/11)", "equivalent_wavevectors": 12, "frequency_cm-1": 19, "speed_km_per_s": 2.0, "lifetime_ps": 38, "percent_of_heat": 5.4}, {"branch": 2, "at": "q = (1/5, 0, 0)", "equivalent_wavevectors": 6, "frequency_cm-1": 16, "speed_km_per_s": 2.0, "lifetime_ps": 53, "percent_of_heat": 4.8}, {"branch": 1, "at": "q = (1/5, 0, 1/11)", "equivalent_wavevectors": 12, "frequency_cm-1": 18, "speed_km_per_s": 2.0, "lifetime_ps": 30, "percent_of_heat": 4.2}, {"branch": 2, "at": "q = (0, 0, 1/11)", "equivalent_wavevectors": 2, "frequency_cm-1": 10, "speed_km_per_s": 2.1, "lifetime_ps": 130, "percent_of_heat": 2.9}, {"branch": 3, "at": "q = (0, 0, 1/11)", "equivalent_wavevectors": 2, "frequency_cm-1": 19, "speed_km_per_s": 3.7, "lifetime_ps": 42, "percent_of_heat": 2.8}], "heat_capacity_weighted_anharmonic_linewidth_percent_of_frequency": 1.4, "cubic_forces_at_classical_thermal_displacements_percent_of_harmonic": 19, "four_phonon_percent_of_heat_carrying_phonons_scattering": 5, "tunnelling_percent_of_conductivity": 11}, "ground_state": {"method": "r²SCAN+rVV10", "program": "dft", "energy_above_hull_meV_per_atom": 0, "magnetic_order": "none"}, "notes_on_the_results": {"notes": ["The conductivity would be 6% higher without four-phonon scattering, and unchanged in the relaxation-time approximation.", "Our own correction for the longest sound waves, which phono3py's mesh samples poorly, gives 15% of the conductivity.", "The grains' walls are taken to scatter every phonon. The conductivity in grains includes 0.16 W/(m K) of tunnelling, which was calculated again with the walls' scattering added to the modes' widths. The values by axis within one grain include tunnelling.", "Tunnelling isn't calculated again for the mean values without four-phonon scattering and with one isotope of each element, but is held at 0.16 W/(m K).", "By the fitted force constants, the lowest optical mode at Γ is 42 cm⁻¹, with 48% of its kinetic energy on La, 29% on Se (20% on Se2) and 20% on Au; and the lowest mode of the waves that double the cell, at M, is 32 cm⁻¹, moving the atoms mostly perpendicular to c, with 36% of its kinetic energy on Se (22% on Se2 and 11% on Se3), 31% on La and 29% on Au. Under 40 cm⁻¹ the fit can be off by tens of cm⁻¹, and can hide a weak instability. A mode can be low because its atoms are heavy, so these shares needn't show which atom is held most loosely.", "A separate calculation of its harmonic spectrum, by frozen waves, found no imaginary mode at its own wavevectors."]}, "run_times": {"this_property": ["Drawing of randomly displaced supercells: 1 s on 4 vCPUs (AMD EPYC).", "r²SCAN+rVV10 single point, 62 runs: from 24 s (96 atoms, 3 k-points) to 5.2 min (120 atoms, 9 k-points) on 16 vCPUs, summing to 83 min.", "r²SCAN DFPT permittivity and Born charges with their ground state (24 atoms, 45 k-points, further k-points of its own for the field's response): 2.1 min on 16 vCPUs (Intel Xeon).", "phono3py and FourPhonon, phonon Boltzmann transport with three-phonon scattering and randomly sampled four-phonon processes, after a fit of force constants to given forces (24 atoms, 275 three-phonon q-points): 3.8 min on 16 vCPUs (AMD EPYC).", "Together these used 24 vCPU-hours."]}}